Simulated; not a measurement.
{"formula": "Sr6Al7O16F", "space_group": "I-42d", "property": "elastic stiffness", "method": {"name": "r²SCAN, from the stresses under strains of about 1% with the atoms relaxed, at 0 K", "program": "dft", "known_error": "In our tests of r²SCAN on semiconductors and insulators without moments, the bulk modulus was typically 6% from the measured one (167 crystals), and the shear modulus 4%, mostly too high (57)."}, "notes": ["The constants are the independent ones, in Voigt's notation, with x along a and y in the plane of a and b.", "The first three moduli are a polycrystal's, as Hill's means of Reuss's and Voigt's bounds, and they give the sound speeds and the Debye temperature. The hydrostatic bulk modulus is a single crystal's, in the limit of zero pressure. The minimum conductivity is Cahill's estimate of what vibrations alone would carry in the same solid fully disordered, at high temperature, and isn't the crystal's.", "An elastically stable crystal can still have unstable vibrations.", "The remaining notes are on the crystal's structure and ground state.", "The gap in r²SCAN is typically 20 to 30% too narrow, by our tests."], "values": {"bulk_modulus_GPa": 106, "shear_modulus_GPa": 51.5, "young_modulus_GPa": 133, "poisson_ratio": 0.29, "elastically_stable": true, "elastic_constants_GPa": {"C11": 183, "C12": 62.2, "C13": 67.4, "C33": 195, "C44": 46.1, "C66": 46.2}, "density_g_per_cm3": 3.52, "hydrostatic_bulk_modulus_GPa": 106, "bulk_modulus_bounds_GPa": [106, 106], "shear_modulus_bounds_GPa": [51.1, 52.0], "universal_anisotropy_index": 0.09, "bulk_over_shear_modulus": 2.06, "young_moduli_along_x_y_z_GPa": [151, 151, 158], "linear_compressibilities_along_x_y_z_per_TPa": [3.28, 3.28, 2.86], "longitudinal_sound_speed_km_per_s": 7.05, "transverse_sound_speed_km_per_s": 3.83, "mean_sound_speed_km_per_s": 4.27, "debye_temperature_K": 509, "minimum_lattice_thermal_conductivity_W_per_m_K": 1.3}, "structure": {"cell": {"a": 12.376, "c": 12.187}, "sites": [["Sr", "8c", 0, 0, 0.2993], ["Sr", "8d", 0.1057, 0.25, 0.125], ["Sr", "8d", 0.6403, 0.25, 0.125], ["Al", "4a", 0, 0, 0], ["Al", "8d", 0.3731, 0.25, 0.125], ["Al", "16e", 0.0163, 0.7301, 0.392], ["O", "16e", 0.0378, 0.2021, 0.7262], ["O", "16e", 0.048, 0.6021, 0.3373], ["O", "16e", 0.0669, 0.1907, 0.3119], ["O", "16e", 0.1474, 0.7153, 0.8309], ["F", "4b", 0, 0, 0.5]], "relaxed_in": "r²SCAN", "starting_structure": "a guess, made by putting other elements into another crystal's structure, and relaxing or resizing it with learned potentials"}, "ground_state": {"method": "r²SCAN", "program": "dft", "energy_above_hull_meV_per_atom": 1, "magnetic_order": "none"}, "run_times": {"this_property": ["r²SCAN relaxation in a fixed cell for the elastic constants, 5 runs (60 atoms, 3×3×3 k-mesh): from 14 s (2 steps) to 2.0 min (5 steps) on 16 vCPUs, summing to 6.2 min."]}}